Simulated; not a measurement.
{"material": "R-3c Al₂O₃(0001) on P-3m1 Mg₃Sb₂(10-11)", "family": "junctions of semiconductors and insulators", "design": {"substrate": "Mg3Sb2", "film": "Al2O3", "fit": 1}, "method": "One abrupt interface between two stoichiometric slabs in vacuum, at 0 K, with the film strained to the substrate. Indices are on the axes of each space group's standard setting. Each crystal was relaxed beforehand in r²SCAN+rVV10 in VASP. The learned potential PET-MAD ranked its faces and endings, and with D3 chose the arrangement, and but for magnetic metals and some other magnets set the film's thinning and inner displacements and each slab's far face, which DFT holds as they are. r²SCAN+rVV10 in our DFT code (PAW, 480 eV, dipole correction) relaxed up to 6 Å on each side of the interface, and the same atoms of each slab alone, for up to three pairs of endings. The values are those of the pair with the highest work of separation less the cost of its two cuts, which is the potential's less what the bare slabs gain in DFT. Band edges are those of the unstrained bulk crystals in HSE06, plus any spin–orbit shift from r²SCAN in VASP, lined up by the atoms' potentials in each slab's middle, and followed to the interface along any field there.", "check_against_measurements": {"summary": "The valence offsets were compared with published measurements on 103 pairs, whatever face was measured, and the conduction offsets on 40, many of them derived from measured gaps. They were 0.91 and 0.93 eV off (root mean square). Half of the valence offsets were within 0.38 eV, but 19 missed by over 1 eV, and the worst by 3.9 eV. Sorted afterwards, those with a face that is said to be made neutral by a partly filled plane, or with a warning of a field, did no better than predicting no change, and those with a gap of over 6 eV were about 1.2 eV off. The work and the dipole are unchecked. About a fifth of the library was added after this comparison: most of its magnets, ordered alloys and semimetals, every crystal of over 24 atoms, and those with Pr, Nd or a noble gas.", "properties": {"valence offset": {"bar": "missed, with a mean error in a change of 0.92 eV, against a bar of 0.35 and 1.76 for predicting no change", "least_change_taken_as_resolved": "0.95 eV"}, "conduction offset": {"bar": "missed, with a mean error in a change of 0.70 eV, against a bar of 0.35 and 1.42 for predicting no change", "least_change_taken_as_resolved": "0.95 eV"}}}, "known_limit": "Our DFT code often warns that a k-mesh, which is shifted off Γ, lacks the crystal's symmetry. For 107 bulk crystals with that warning, the HSE06 gaps were within 0.1 eV of VASP's. Its effect on the slabs is untested.", "warnings": ["Nothing tests how far the two crystals would react in time, or whether this interface could be grown. Other faces, endings or oxygen contents can give very different values."], "caution": "Some of these results are doubtful; see the notes after them.", "substrate": {"formula": "Mg3Sb2", "space_group": "P-3m1", "lattice_lengths_A": [4.559, 4.559, 7.203], "face": "(10-11)", "cells_in_the_ending": 1, "outer_planes_before_relaxing": "Mg, Sb at 0.7 Å, Mg at 1.0 Å, Sb at 1.4 Å", "on_the_relaxed_bare_face": "each element's outermost atom lies at a depth of 0.0 Å for Mg and 0.4 Å for Sb", "hse06_gap_eV": 0.52, "r2scan_rvv10_gap_without_spin_orbit_coupling_eV": 0.54, "spin_orbit_coupling_included": true, "bare_ionisation_energy_eV": 3.74, "bare_electron_affinity_eV": 3.22}, "film": {"formula": "Al2O3", "space_group": "R-3c", "lattice_lengths_A": [4.749, 4.749, 12.952], "face": "(0001)", "cells_in_the_ending": 1, "outer_planes_before_relaxing": "Al, O₃ at 0.8 Å, Al at 1.7 Å, Al at 2.2 Å", "on_the_relaxed_bare_face": "each element's outermost atom lies at a depth of 0.0 Å for Al and 0.2 Å for O", "note": "The lattice lengths are the unstrained crystal's, and the bare levels the strained film's.", "hse06_gap_eV": 8.2, "r2scan_rvv10_gap_without_spin_orbit_coupling_eV": 7.18, "spin_orbit_coupling_included": false, "bare_ionisation_energy_eV": 7.12, "bare_electron_affinity_eV": -1.07}, "fit": "4 cells of Al₂O₃(0001) on 2 of Mg₃Sb₂(10-11), with [1-210] along [1-210], in 74.9 Å² and 230 atoms; the film is strained by −0.1% and −4.0% in the plane and +1.1% along its normal", "values": {"valence_offset_eV": -2.89, "conduction_offset_eV": 4.78, "work_of_separation_J_per_m2": 1.75, "shortest_distance_across_A": 2.0, "interface_dipole_eV": 0.49, "alignment": "straddling (type I), with the lower conduction edge in Mg₃Sb₂ and the higher valence edge in Mg₃Sb₂"}, "standard_errors": {}, "definitions": {"valence_offset_eV": "The film's valence edge less the substrate's.", "conduction_offset_eV": "The film's conduction edge less the substrate's.", "work_of_separation_J_per_m2": "The energy to part the interface into two relaxed slabs, with the film still strained.", "shortest_distance_across_A": "The shortest distance between an atom of the substrate and one of the film.", "interface_dipole_eV": "How far joining raises the film's levels against the substrate's, from where a common vacuum level puts them."}, "search": ["the learned potential PET-MAD, with D3's dispersion, relaxed 32 placings, and has a work of separation of 1.70 J/m² for this one", "Mg₃Sb₂ ends, before relaxing and in one cell of its face, in Mg, Sb at 0.7 Å, Mg at 1.0 Å, Sb at 1.4 Å", "Al₂O₃ ends, before relaxing and in one cell of its face, in Al, O₃ at 0.8 Å, Al at 1.7 Å, Al at 2.2 Å"], "other_endings": [], "bonding": "shortest distance across 2.00 Å (O–Mg, the film's atom first); contacts within 1.17 times their covalent radii and 0.7 Å of both atoms' shortest: O–Mg 8.0 per nm² at 2.00–2.09 Å, Al–Sb 5.3 per nm² at 2.67–2.74 Å", "structure": {"cell_A": [[4.559, 0.0, 0.0], [0.0, 16.429, 0.0], [0.0, 0.0, 53.76]], "symbols": "Mg Sb Mg Sb Mg Mg Sb Mg Sb Mg Mg Sb Mg Sb Mg Mg Sb Mg Sb Mg Mg Sb Mg Sb Mg Mg Sb Mg Sb Mg Mg Sb Mg Sb Mg Mg Sb Mg Sb Mg Mg Sb Mg Sb Mg Mg Sb Mg Sb Mg Mg Sb Mg Sb Mg Mg Sb Mg Sb Mg Mg Sb Mg Sb Mg Mg Sb Mg Sb Mg Al O O O Al Al O O O Al Al O O O Al Al O O O Al Al O O O Al Al O O O Al Al O O O Al Al O O O Al Al O O O Al Al O O O Al Al O O O Al Al O O O Al Al O O O Al Al O O O Al Al O O O Al Al O O O Al Al O O O Al Al O O O Al Al O O O Al Al O O O Al Al O O O Al Al O O O Al Al O O O Al Al O O O Al Al O O O Al Al O O O Al Al O O O Al Al O O O Al Al O O O Al Al O O O Al Al O O O Al Al O O O Al", "substrate_atoms": 70, "positions_from_the_learned_potential_A": [[4.56, 1.53, 6.64], [2.28, 3.07, 7.01], [4.56, 5.12, 7.69], [2.28, 7.11, 7.65], [2.28, 0.37, 8.49], [2.28, 3.33, 9.84], [4.56, 4.88, 10.56], [2.28, 7.0, 10.77], [2.28, 0.79, 11.27], [0.0, 2.31, 11.94], [4.56, 5.25, 13.33], [2.28, 6.77, 14.0], [2.28, 0.62, 14.36], [4.56, 2.69, 14.73], [2.28, 4.21, 15.4], [2.28, 7.15, 16.79], [2.28, 0.45, 17.46], [0.0, 2.52, 17.83], [2.28, 4.59, 18.19], [0.0, 6.1, 18.86], [2.28, 0.84, 20.25], [0.0, 2.35, 20.92], [2.28, 4.42, 21.29], [4.56, 6.49, 21.66], [2.28, 8.0, 22.33], [4.56, 2.73, 23.71], [2.31, 4.29, 24.46], [0.04, 6.5, 24.58], [0.0, 0.11, 25.09], [2.29, 1.68, 25.67], [2.73, 4.53, 27.26], [0.47, 5.97, 28.3], [0.24, 0.31, 28.0], [2.56, 2.0, 28.46], [0.64, 3.54, 30.1], [2.28, 9.75, 6.64], [4.56, 11.29, 7.01], [2.28, 13.34, 7.69], [4.56, 15.33, 7.65], [4.56, 8.59, 8.49], [0.0, 11.55, 9.84], [2.28, 13.1, 10.56], [0.0, 15.21, 10.77], [4.56, 9.01, 11.27], [2.28, 10.52, 11.94], [2.28, 13.47, 13.33], [0.0, 14.98, 14.0], [0.0, 8.84, 14.36], [2.28, 10.91, 14.73], [0.0, 12.42, 15.4], [4.56, 15.37, 16.79], [0.0, 8.67, 17.46], [2.28, 10.74, 17.83], [4.56, 12.8, 18.19], [2.28, 14.32, 18.86], [4.56, 9.05, 20.25], [2.28, 10.56, 20.92], [0.0, 12.63, 21.29], [2.28, 14.7, 21.66], [0.0, 16.22, 22.33], [2.28, 10.95, 23.71], [4.47, 12.45, 24.65], [2.07, 14.45, 24.51], [2.22, 8.35, 25.07], [0.49, 10.2, 26.5], [3.33, 13.01, 27.36], [1.01, 14.15, 28.37], [2.75, 7.68, 27.84], [2.82, 10.39, 28.39], [0.65, 11.79, 30.08], [0.67, 14.39, 47.12], [1.41, 15.88, 46.89], [1.48, 12.94, 46.88], [3.57, 14.35, 46.89], [2.93, 15.75, 45.97], [2.92, 13.03, 45.72], [2.2, 0.61, 44.7], [4.35, 15.76, 44.7], [2.2, 14.48, 44.72], [0.63, 14.38, 43.82], [2.92, 15.78, 43.38], [1.34, 13.14, 42.52], [3.78, 14.4, 42.51], [1.34, 15.66, 42.51], [2.92, 13.02, 41.65], [0.63, 14.42, 41.19], [2.22, 14.29, 40.32], [4.33, 13.04, 40.33], [4.49, 15.88, 40.34], [2.91, 15.76, 39.47], [0.64, 0.73, 39.01], [3.62, 14.51, 38.15], [1.5, 15.77, 38.15], [3.62, 0.6, 38.14], [0.64, 14.39, 37.28], [2.91, 15.79, 36.83], [4.49, 15.66, 35.96], [2.05, 14.4, 35.96], [4.49, 13.14, 35.97], [2.91, 13.03, 35.09], [0.65, 14.43, 34.63], [1.36, 15.9, 33.81], [1.5, 13.02, 33.79], [3.63, 14.3, 33.77], [2.91, 15.75, 32.76], [0.62, 0.72, 32.52], [2.14, 0.6, 31.65], [4.36, 15.86, 31.61], [2.23, 14.45, 31.66], [0.65, 14.51, 31.0], [2.95, 10.28, 47.12], [3.69, 11.77, 46.89], [3.76, 8.84, 46.88], [1.29, 10.25, 46.89], [0.65, 11.64, 45.97], [0.64, 8.92, 45.72], [4.48, 12.93, 44.7], [2.07, 11.66, 44.7], [4.48, 10.38, 44.72], [2.91, 10.27, 43.82], [0.64, 11.68, 43.38], [3.62, 9.04, 42.52], [1.5, 10.3, 42.51], [3.62, 11.56, 42.51], [0.64, 8.91, 41.65], [2.91, 10.31, 41.19], [4.49, 10.19, 40.32], [2.05, 8.93, 40.33], [2.22, 11.78, 40.34], [0.63, 11.65, 39.47], [2.92, 13.05, 39.01], [1.34, 10.41, 38.15], [3.78, 11.67, 38.15], [1.34, 12.92, 38.14], [2.92, 10.28, 37.28], [0.63, 11.68, 36.83], [2.22, 11.56, 35.96], [4.33, 10.3, 35.96], [2.22, 9.04, 35.97], [0.63, 8.91, 35.09], [2.92, 10.31, 34.64], [3.63, 11.77, 33.76], [3.77, 8.94, 33.77], [1.33, 10.22, 33.77], [0.66, 11.68, 32.86], [2.93, 13.06, 32.49], [4.47, 12.97, 31.54], [2.09, 11.7, 31.57], [4.55, 10.4, 31.54], [2.9, 10.23, 31.04], [0.67, 6.18, 47.12], [1.41, 7.66, 46.89], [1.48, 4.73, 46.88], [3.57, 6.14, 46.89], [2.93, 7.54, 45.97], [2.92, 4.82, 45.72], [2.2, 8.82, 44.7], [4.35, 7.55, 44.7], [2.2, 6.27, 44.72], [0.63, 6.17, 43.82], [2.92, 7.57, 43.38], [1.34, 4.93, 42.52], [3.78, 6.19, 42.51], [1.34, 7.45, 42.51], [2.92, 4.81, 41.65], [0.63, 6.2, 41.19], [2.22, 6.08, 40.32], [4.33, 4.82, 40.33], [4.49, 7.67, 40.34], [2.91, 7.54, 39.47], [0.64, 8.94, 39.01], [3.62, 6.3, 38.15], [1.5, 7.56, 38.15], [3.62, 8.82, 38.14], [0.64, 6.18, 37.28], [2.91, 7.57, 36.83], [4.49, 7.45, 35.96], [2.05, 6.19, 35.96], [4.49, 4.93, 35.97], [2.91, 4.82, 35.09], [0.64, 6.23, 34.63], [1.36, 7.68, 33.79], [1.49, 4.82, 33.78], [3.62, 6.09, 33.75], [2.9, 7.56, 32.74], [0.62, 8.96, 32.51], [2.14, 8.83, 31.63], [4.35, 7.66, 31.62], [2.21, 6.23, 31.59], [0.6, 6.29, 31.0], [2.95, 2.07, 47.12], [3.69, 3.56, 46.89], [3.76, 0.62, 46.88], [1.29, 2.03, 46.89], [0.65, 3.43, 45.97], [0.64, 0.71, 45.72], [4.48, 4.72, 44.7], [2.07, 3.44, 44.7], [4.48, 2.16, 44.72], [2.91, 2.06, 43.82], [0.64, 3.46, 43.38], [3.62, 0.82, 42.52], [1.5, 2.08, 42.51], [3.62, 3.34, 42.51], [0.64, 0.7, 41.65], [2.91, 2.1, 41.19], [4.49, 1.97, 40.32], [2.05, 0.71, 40.33], [2.22, 3.56, 40.34], [0.63, 3.44, 39.47], [2.92, 4.83, 39.01], [1.34, 2.19, 38.15], [3.78, 3.45, 38.15], [1.34, 4.71, 38.14], [2.92, 2.07, 37.28], [0.63, 3.47, 36.83], [2.22, 3.34, 35.96], [4.33, 2.08, 35.96], [2.22, 0.82, 35.97], [0.63, 0.69, 35.1], [2.92, 2.1, 34.65], [3.62, 3.56, 33.76], [3.77, 0.73, 33.77], [1.33, 2.01, 33.77], [0.65, 3.46, 32.87], [2.91, 4.86, 32.48], [4.46, 4.74, 31.55], [2.08, 3.49, 31.57], [4.54, 2.18, 31.53], [2.88, 2.0, 31.09]], "relaxed_positions_A": [[4.56, 1.53, 6.64], [2.28, 3.07, 7.01], [4.56, 5.12, 7.69], [2.28, 7.11, 7.65], [2.28, 0.37, 8.49], [2.28, 3.33, 9.84], [4.56, 4.88, 10.56], [2.28, 7.0, 10.77], [2.28, 0.79, 11.27], [0.0, 2.31, 11.94], [4.56, 5.25, 13.33], [2.28, 6.77, 14.0], [2.28, 0.62, 14.36], [4.56, 2.69, 14.73], [2.28, 4.21, 15.4], [2.28, 7.15, 16.79], [2.28, 0.45, 17.46], [0.0, 2.52, 17.83], [2.28, 4.59, 18.19], [0.0, 6.1, 18.86], [2.28, 0.84, 20.25], [0.0, 2.35, 20.92], [2.28, 4.42, 21.29], [4.56, 6.49, 21.66], [2.28, 8.0, 22.33], [4.56, 2.73, 23.71], [2.31, 4.27, 24.47], [0.01, 6.51, 24.62], [0.0, 0.12, 25.09], [2.3, 1.67, 25.71], [2.74, 4.56, 27.29], [0.49, 6.0, 28.3], [0.26, 0.32, 28.08], [2.61, 2.03, 28.47], [0.62, 3.53, 30.12], [2.28, 9.75, 6.64], [4.56, 11.29, 7.01], [2.28, 13.34, 7.69], [4.56, 15.33, 7.65], [4.56, 8.59, 8.49], [0.0, 11.55, 9.84], [2.28, 13.1, 10.56], [0.0, 15.21, 10.77], [4.56, 9.01, 11.27], [2.28, 10.52, 11.94], [2.28, 13.47, 13.33], [0.0, 14.98, 14.0], [0.0, 8.84, 14.36], [2.28, 10.91, 14.73], [0.0, 12.42, 15.4], [4.56, 15.37, 16.79], [0.0, 8.67, 17.46], [2.28, 10.74, 17.83], [4.56, 12.8, 18.19], [2.28, 14.32, 18.86], [4.56, 9.05, 20.25], [2.28, 10.56, 20.92], [0.0, 12.63, 21.29], [2.28, 14.7, 21.66], [0.0, 16.22, 22.33], [2.28, 10.95, 23.71], [4.5, 12.44, 24.64], [2.11, 14.48, 24.57], [2.21, 8.35, 25.06], [0.54, 10.23, 26.53], [3.38, 13.01, 27.38], [1.07, 14.17, 28.37], [2.76, 7.69, 27.86], [2.87, 10.4, 28.39], [0.66, 11.77, 30.11], [0.67, 14.39, 47.13], [1.41, 15.87, 46.9], [1.48, 12.94, 46.88], [3.57, 14.35, 46.89], [2.93, 15.75, 45.97], [2.93, 13.02, 45.72], [2.2, 0.6, 44.71], [4.35, 15.76, 44.71], [2.21, 14.48, 44.73], [0.64, 14.37, 43.83], [2.93, 15.78, 43.38], [1.34, 13.14, 42.52], [3.79, 14.4, 42.52], [1.34, 15.66, 42.51], [2.93, 13.01, 41.65], [0.63, 14.41, 41.2], [2.22, 14.29, 40.33], [4.33, 13.03, 40.33], [4.5, 15.88, 40.34], [2.91, 15.75, 39.47], [0.65, 0.72, 39.01], [3.62, 14.51, 38.16], [1.51, 15.77, 38.15], [3.62, 0.6, 38.14], [0.65, 14.38, 37.29], [2.91, 15.78, 36.83], [4.5, 15.66, 35.96], [2.05, 14.4, 35.97], [4.5, 13.14, 35.97], [2.92, 13.02, 35.11], [0.65, 14.42, 34.64], [1.36, 15.89, 33.81], [1.51, 13.02, 33.79], [3.64, 14.3, 33.77], [2.91, 15.74, 32.77], [0.62, 0.71, 32.53], [2.14, 0.59, 31.65], [4.36, 15.86, 31.6], [2.23, 14.44, 31.66], [0.66, 14.5, 31.01], [2.95, 10.28, 47.13], [3.69, 11.76, 46.9], [3.76, 8.83, 46.88], [1.3, 10.24, 46.89], [0.65, 11.64, 45.97], [0.65, 8.92, 45.72], [4.48, 12.92, 44.71], [2.07, 11.65, 44.71], [4.49, 10.37, 44.73], [2.91, 10.27, 43.83], [0.65, 11.67, 43.38], [3.62, 9.03, 42.52], [1.51, 10.29, 42.52], [3.62, 11.55, 42.51], [0.65, 8.91, 41.65], [2.91, 10.3, 41.2], [4.5, 10.18, 40.33], [2.05, 8.92, 40.33], [2.22, 11.77, 40.34], [0.63, 11.65, 39.47], [2.93, 13.04, 39.01], [1.34, 10.4, 38.16], [3.79, 11.66, 38.15], [1.34, 12.92, 38.14], [2.93, 10.28, 37.29], [0.63, 11.67, 36.83], [2.22, 11.55, 35.96], [4.33, 10.29, 35.97], [2.22, 9.03, 35.97], [0.63, 8.91, 35.1], [2.93, 10.31, 34.65], [3.64, 11.77, 33.76], [3.78, 8.94, 33.77], [1.34, 10.21, 33.78], [0.67, 11.67, 32.88], [2.94, 13.06, 32.49], [4.48, 12.96, 31.54], [2.1, 11.7, 31.57], [4.56, 10.4, 31.55], [2.91, 10.22, 31.07], [0.67, 6.17, 47.13], [1.41, 7.66, 46.9], [1.48, 4.72, 46.88], [3.57, 6.13, 46.89], [2.93, 7.53, 45.97], [2.93, 4.81, 45.72], [2.2, 8.82, 44.71], [4.35, 7.54, 44.71], [2.21, 6.26, 44.73], [0.64, 6.16, 43.83], [2.93, 7.56, 43.38], [1.34, 4.92, 42.52], [3.79, 6.18, 42.52], [1.34, 7.44, 42.51], [2.93, 4.8, 41.65], [0.63, 6.2, 41.2], [2.22, 6.07, 40.33], [4.33, 4.81, 40.33], [4.5, 7.66, 40.34], [2.91, 7.54, 39.47], [0.65, 8.94, 39.01], [3.62, 6.29, 38.16], [1.51, 7.55, 38.15], [3.62, 8.81, 38.14], [0.65, 6.17, 37.29], [2.91, 7.57, 36.83], [4.5, 7.44, 35.96], [2.05, 6.18, 35.97], [4.5, 4.92, 35.97], [2.91, 4.81, 35.11], [0.64, 6.22, 34.64], [1.36, 7.67, 33.79], [1.5, 4.81, 33.78], [3.62, 6.09, 33.75], [2.9, 7.55, 32.75], [0.63, 8.95, 32.52], [2.14, 8.83, 31.62], [4.35, 7.66, 31.62], [2.22, 6.22, 31.59], [0.6, 6.29, 31.02], [2.95, 2.06, 47.13], [3.69, 3.55, 46.9], [3.76, 0.62, 46.88], [1.3, 2.02, 46.89], [0.65, 3.42, 45.97], [0.65, 0.7, 45.72], [4.48, 4.71, 44.71], [2.07, 3.44, 44.71], [4.49, 2.15, 44.73], [2.91, 2.05, 43.83], [0.65, 3.46, 43.38], [3.62, 0.82, 42.52], [1.51, 2.08, 42.52], [3.62, 3.34, 42.51], [0.65, 0.69, 41.65], [2.91, 2.09, 41.2], [4.5, 1.97, 40.33], [2.05, 0.71, 40.33], [2.22, 3.55, 40.34], [0.63, 3.43, 39.47], [2.93, 4.83, 39.01], [1.34, 2.19, 38.16], [3.79, 3.44, 38.15], [1.34, 4.7, 38.14], [2.93, 2.06, 37.29], [0.63, 3.46, 36.83], [2.22, 3.34, 35.96], [4.33, 2.08, 35.97], [2.22, 0.82, 35.97], [0.63, 0.68, 35.11], [2.92, 2.09, 34.66], [3.62, 3.55, 33.76], [3.77, 0.72, 33.77], [1.33, 2.01, 33.77], [0.65, 3.46, 32.88], [2.91, 4.86, 32.49], [4.46, 4.74, 31.54], [2.08, 3.49, 31.57], [4.54, 2.18, 31.54], [2.88, 2.0, 31.12]], "largest_force_eV_per_A": 0.012}, "notes_on_the_results": {"warnings": ["The joined cell has rearranged, moving an atom of Mg in Mg₃Sb₂ by 1.8 Å, and another search could end elsewhere."]}, "run_times": ["structure search with the learned potential PET-MAD and D3 (230 atoms): 640 s on 16 vCPUs (AMD EPYC).", "r²SCAN+rVV10 potentials and edges of a bulk crystal in our DFT code, 2 runs (5 to 10 atoms): 8 to 9 s each on 16 vCPUs (AMD EPYC).", "HSE06 band edges of a bulk crystal in our DFT code, 2 runs (5 to 10 atoms): 8 to 20 s each on 16 vCPUs (AMD EPYC, Intel Xeon).", "r²SCAN+rVV10 relaxation of a slab in our DFT code, 3 runs (70 to 230 atoms): 101 to 1,637 s each on 16 vCPUs (AMD EPYC).", "r²SCAN+rVV10 single point of a slab in our DFT code, 3 runs (70 to 230 atoms): 67 to 472 s each on 16 vCPUs (AMD EPYC, Intel Xeon)."]}